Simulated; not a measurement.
{"property": "cleavage with guests", "host": "GaN", "host_structure": "wurtzite", "plane": "(1 0 -1 0)", "guest": "Cd on Ga sites", "coverage": "1.51 per nm², which is 1 in 4 of the plane's own cells", "series": ["The cleavage of wurtzite GaN on (1 0 -1 0), with guests on Ga sites, 1 in 4 cells", "The cleavage of wurtzite GaN on (1 0 -1 0), with Cd on Ga sites"], "definition": "The guests lie in an ordered sheet at the cut. The work of separation is the energy to part the crystal at a cut, per unit area, and so is the sum of the two new faces' energies. The rigid one moves the two sides apart with no atom relaxed, and the traction is its slope with the opening. The relaxed work's change for each guest is the guest's energy on the new face less that in the crystal, which is the segregation energy in Rice and Wang's theory of embrittlement. A negative one weakens the crystal. The number of guests is fixed, as in a fast fracture, and every cell is neutral. The relaxed work takes them from their lowest form in the crystal to their lowest on a face, and the rigid one parts the crystal as it has relaxed around them. The rigid values are those of one cut. The cut one layer further along, or one that leaves the guests on the other half, can be weaker. Other defects of the same atoms in the crystal, such as an interstitial guest beside a vacancy, weren't searched, and may be lower. The z axis is the plane's normal, so a slab's upper face is (1 0 -1 0).", "method": "r²SCAN in VASP 6.6.1 (a patched build), on 64 sites that are 11.0 Å thick, in a cell of 8.22 × 8.22 Å at 78°, with about 12.5 Å of vacuum once they're apart. The learned potential PET-MAD ranked the plane's cuts, of which r²SCAN's lowest was taken, and searched the clean faces for a reconstruction in this cell. It then relaxed the guest from the faces' outermost Ga sites, and from each sort of Ga site in the crystal, in 58 relaxations. r²SCAN relaxed the lowest forms, and every value and structure here is DFT's. In the crystal the plane's lattice and the cell's lean were held, and its height relaxed on the coarser mesh, so the traction at no opening isn't quite zero. Moments were tried with the guest in the crystal and on a face. Proposed forms in which a layer peels off were left out, since in a metastable crystal they begin another phase. So were clean faces on which the search's heat or hard shakes had put an atom on another element's site, or sunk one metal below another, which takes diffusion. The slab's middle, with 16 of its atoms, was held as in the crystal. The rest was relaxed on 8 k-points, and the energy is on 15 k-points, with Gaussian smearing of 0.1 eV and, where its faces differ, a dipole correction. A relaxation had that only if the slab has a gap and its two vacuum levels differ by over 1 eV. The closed cell has the same points in the plane, and its cut was opened by lengthening its third vector, with fewer points along that as it opens. All values are from plane waves to 600 eV and the PAW datasets Ga_h, N_GW_new and Cd_GW. Stresses were corrected for the basis's Pulay stress. Moments, parallel on each face, were tried on the atoms that lose bonds, in the rigid cut and in any low slab with a gap under 0.6 eV. A magnetic state is given if it's over 4 meV lower, so where moments are just setting in, a traction can be too high by a few per cent of the peak. PBEsol and r²SCAN+rVV10 repeated the key energies, and the traction at r²SCAN's peak, as single points on its structures, strained to their own lattices, but for r²SCAN+rVV10, which is on r²SCAN's. HSE06 repeated the relaxed work on the unstrained structures and 4 k-points, with r²SCAN's change to the finer mesh added. The other functionals had the starting moments of r²SCAN's magnetic states, and tried no others. But where the guest's odd electron had no moment, HSE06 was also run with the cell's moment held at 1 μB, and the lower state is given. Holding it moved the closed cell by under 0.01 eV. Bader's charges are from critic2. Neighbours are listed out to 2.38 Å, or to 1.22 times the nearest one's distance if that is more, and gaps are those on the k-mesh. There is no spin–orbit coupling, zero-point motion or temperature.", "known_errors": "Values of this sort haven't been checked against measurements. In a few tests, a finer k-mesh, a thicker slab or single points in a second code, our DFT code, moved a guest's change in the relaxed work by about 0.01 eV, or under 1% of its cell's work. A harder search of 9 random cases moved none by over 0.01 eV. Those forms are included, but a face, or a guest on a site, may have a lower one too. The changes in the rigid work and the traction depend far more on the guest's form, and on how it lies to the cut: with N in AlN, two equally low forms give the first as 0.0 and −1.0 eV. ", "doubts": ["Some of these results are doubtful; see the notes after them."], "change_in_the_relaxed_work_eV_per_guest": {"r2SCAN": -1.54, "PBEsol": -1.1, "r2SCAN+rVV10": -1.53, "HSE06": -2.03}, "agreement_on_that_change": "The methods agree on the sign. They span 0.93 eV, or 60% of their mean size.", "change_in_the_relaxed_work_percent": {"r2SCAN": -10.0, "PBEsol": -7.5, "r2SCAN+rVV10": -8.9, "HSE06": -13.7}, "change_in_the_rigid_work_eV_per_guest": {"r2SCAN": -1.65, "PBEsol": -1.37, "r2SCAN+rVV10": -1.65}, "change_in_the_peak_traction_percent": {"r2SCAN": -7.0, "PBEsol": -5.9, "r2SCAN+rVV10": -6.1}, "agreement_on_the_traction's_change": "The methods agree on the sign. They span 1.1 percentage points, or 17% of their mean size.", "relaxed_work_of_separation_J_per_m2": {"with_guests": {"r2SCAN": 3.34, "PBEsol": 3.28, "r2SCAN+rVV10": 3.76, "HSE06": 3.09}, "clean": {"r2SCAN": 3.71, "PBEsol": 3.55, "r2SCAN+rVV10": 4.13, "HSE06": 3.58}}, "peak_traction_GPa": {"with_guests": {"r2SCAN": 34.8, "PBEsol": 33.9, "r2SCAN+rVV10": 36.2}, "clean": {"r2SCAN": 37.4, "PBEsol": 36.0, "r2SCAN+rVV10": 38.6}}, "cut": {"bonds_broken_in_the_cell": "8 Ga–N of 1.95 Å", "outermost_atoms": "4 Ga + 4 N on both faces", "gap_between_its_atomic_planes_ang": 1.84}, "perfect_crystal_r2SCAN": {"space_group": "P6_3mc (186)", "conventional_cell_to_which_the_indices_refer": {"a_ang": 3.187, "c_ang": 5.192, "gamma": 120.0}, "gap_eV": 2.31, "atoms": [{"element": "Ga", "neighbours_ang": "4 N at 1.950", "bader_charge_e": 1.63}, {"element": "N", "neighbours_ang": "4 Ga at 1.950", "bader_charge_e": -1.63}]}, "guest_in_the_crystal_r2SCAN": {"distance_from_the_cut's_middle_ang": 0.93, "neighbours_ang": "4 N at 2.173", "bader_charge_e": 1.01, "expansion_along_the_normal_ang": 0.07, "gap_eV": 0.0, "starts_on_the_coarser_mesh": [{"start": "one of the search's", "ended": "as the one given"}, {"start": "a shake of the best", "energy_eV": 0.0}], "structure": {"cell_ang": [[6.375, -5.192, 0.0], [6.375, 5.192, 0.0], [0.0, 0.0, 11.114]], "atoms_ang": ["Ga 0.000 -0.030 0.940", "N 0.000 -1.991 0.941", "Ga 1.601 -2.597 1.858", "N 1.609 -4.543 1.866", "Ga 1.592 0.002 3.712", "N 1.589 -1.953 3.698", "Ga 3.174 -2.597 4.626", "N 3.188 -4.551 4.633", "Ga 3.187 0.000 6.477", "N 3.168 -1.952 6.451", "Ga 4.759 -2.592 7.385", "N 4.777 -4.554 7.416", "Ga 4.759 0.026 9.241", "N 4.609 -1.879 9.148", "N 6.375 -4.766 10.198", "Ga 3.184 0.003 0.930", "N 3.191 -1.956 0.925", "Ga 4.776 -2.593 1.888", "N 4.784 -4.555 1.864", "Ga 4.778 -0.003 3.708", "N 4.766 -1.956 3.734", "Ga 6.375 -2.593 4.634", "N 6.375 -4.550 4.640", "Ga 6.375 0.001 6.478", "N 6.375 -1.958 6.481", "Ga 7.990 -2.592 7.385", "N 7.973 -4.554 7.416", "Ga 7.991 0.026 9.241", "N 8.141 -1.879 9.148", "Ga 9.573 -2.594 10.186", "N 9.549 -4.544 10.201", "Ga 6.375 0.015 0.954", "N 6.375 -1.887 1.134", "Ga 7.974 -2.593 1.888", "N 7.965 -4.555 1.864", "Ga 7.971 -0.003 3.708", "N 7.984 -1.956 3.734", "Ga 9.576 -2.597 4.626", "N 9.562 -4.551 4.633", "Ga 9.563 0.000 6.477", "N 9.582 -1.952 6.451", "Ga 11.158 -2.592 7.393", "N 11.157 -4.539 7.391", "Ga 11.148 -0.032 9.259", "N 11.168 -1.991 9.245", "Ga 12.750 -2.599 10.197", "N 12.750 -4.570 10.194", "Ga 9.566 0.003 0.930", "N 9.559 -1.956 0.925", "Ga 11.149 -2.597 1.858", "N 11.141 -4.543 1.866", "Ga 11.157 0.002 3.712", "N 11.161 -1.953 3.698", "Ga 12.750 -2.595 4.624", "N 12.750 -4.553 4.629", "Ga 12.750 0.006 6.489", "N 12.750 -1.949 6.468", "Ga 14.341 -2.592 7.393", "N 14.343 -4.539 7.391", "Ga 14.351 -0.032 9.259", "N 14.331 -1.991 9.245", "Ga 15.926 -2.594 10.186", "N 15.950 -4.544 10.201", "Cd 6.375 -2.595 10.196"]}}, "guest_on_a_face_r2SCAN": {"face": "upper", "height_over_the_host's_outermost_atom_ang": 0.25, "neighbours_ang": "1 N at 2.150, 2 N at 2.169", "bader_charge_e": 1.06, "moment_muB": 0.02, "slab_gap_eV": 0.97, "ionisation_energy_of_the_highest_filled_level_which_may_be_a_surface_state_eV": {"upper_face": 5.2, "lower_face": 5.8}, "moment_muB_per_cell": 1.0, "starts_on_the_coarser_mesh": [{"start": "one of the search's", "energy_eV": 0.47, "face": "upper", "height_over_the_host's_outermost_atom_ang": 0.18, "neighbours_ang": "1 N at 2.106, 2 N at 2.182"}, {"start": "a trial of moments", "ended": "as the one given"}, {"start": "a shake of the best", "energy_eV": 0.0}], "structure": {"cell_ang": [[6.375, -5.192, 0.0], [6.375, 5.192, 0.0], [0.0, 0.0, 21.7]], "atoms_ang": ["Ga 0.000 -0.174 6.527", "N 0.000 -1.969 6.279", "Ga 1.593 -2.589 7.079", "N 1.594 -4.540 7.157", "Ga 1.594 -0.028 9.057", "N 1.593 -1.972 9.019", "Ga 3.187 -2.597 9.930", "N 3.187 -4.552 9.930", "Ga 3.187 -0.001 11.771", "N 3.187 -1.956 11.771", "Ga 4.792 -2.608 12.683", "N 4.790 -4.567 12.694", "Ga 4.751 -0.009 14.589", "N 4.666 -1.918 14.500", "N 6.375 -4.637 15.399", "Ga 3.188 -0.173 6.528", "N 3.187 -1.968 6.280", "Ga 4.781 -2.589 7.079", "N 4.782 -4.540 7.155", "Ga 4.782 -0.029 9.060", "N 4.781 -1.973 9.020", "Ga 6.375 -2.597 9.930", "N 6.375 -4.552 9.930", "Ga 6.375 -0.001 11.771", "N 6.375 -1.956 11.771", "Ga 7.957 -2.608 12.683", "N 7.960 -4.567 12.694", "Ga 7.998 -0.009 14.589", "N 8.084 -1.918 14.500", "Ga 9.585 -2.778 15.169", "N 9.558 -4.571 15.447", "Ga 6.375 -0.173 6.529", "N 6.375 -1.968 6.280", "Ga 7.968 -2.589 7.079", "N 7.968 -4.540 7.155", "Ga 7.968 -0.029 9.060", "N 7.969 -1.973 9.020", "Ga 9.562 -2.597 9.930", "N 9.562 -4.552 9.930", "Ga 9.562 -0.001 11.771", "N 9.562 -1.956 11.771", "Ga 11.154 -2.616 12.637", "N 11.154 -4.555 12.670", "Ga 11.115 -0.023 14.587", "N 11.188 -1.971 14.554", "Ga 12.750 -2.834 15.177", "N 12.750 -4.640 15.417", "Ga 9.562 -0.173 6.528", "N 9.562 -1.968 6.280", "Ga 11.156 -2.589 7.079", "N 11.155 -4.540 7.157", "Ga 11.155 -0.028 9.057", "N 11.157 -1.972 9.019", "Ga 12.750 -2.597 9.930", "N 12.750 -4.552 9.930", "Ga 12.750 -0.001 11.771", "N 12.750 -1.956 11.771", "Ga 14.345 -2.616 12.637", "N 14.345 -4.555 12.670", "Ga 14.384 -0.023 14.587", "N 14.311 -1.971 14.554", "Ga 15.914 -2.778 15.169", "N 15.941 -4.571 15.447", "Cd 6.375 -2.508 15.697"]}}, "clean_slab_r2SCAN": {"slab_gap_eV": 1.92, "ionisation_energy_of_the_highest_filled_level_which_may_be_a_surface_state_eV": 5.81, "largest_move_from_the_crystal's_sites_ang": 0.32}, "rigid_opening_with_guests_r2SCAN": {"columns": ["opening_ang", "energy_J_per_m2", "traction_GPa", "gap_eV", "largest_moment_muB"], "rows": ["0 | 0.0 | 0.16 | 0.0 | –", "0.25 | 0.469 | 30.7 | 0.0 | –", "0.45 | 1.132 | 34.8 | 0.0 | 0.17", "0.65 | 1.81 | 32.4 | 0.0 | 0.22", "0.9 | 2.544 | 25.9 | 0.0 | 0.27", "1.4 | 3.5 | 13.3 | 0.0 | 0.44", "2.2 | 4.111 | 4.0 | 0.15 | 0.52", "apart | 4.378 | – | 0.18 | 0.54"]}, "rigid_opening_clean_r2SCAN": {"columns": ["opening_ang", "energy_J_per_m2", "traction_GPa", "gap_eV"], "rows": ["0 | 0.0 | 0.19 | 2.31", "0.25 | 0.491 | 32.5 | 2.12", "0.45 | 1.204 | 37.4 | 1.92", "0.65 | 1.931 | 35.0 | 1.71", "0.9 | 2.73 | 28.5 | 1.45", "1.4 | 3.792 | 15.0 | 1.02", "2.2 | 4.479 | 4.8 | 0.72", "apart | 4.778 | – | 0.74"]}, "notes_on_the_results": {"doubts": ["From either of two starts, a single point for PBEsol's value kept under half the moments of the state that it repeats, so it may be another magnetic state's."]}, "run_times": ["r²SCAN relaxation of the crystal, in VASP (4 atoms): 266 s on 16 vCPUs (AMD EPYC).", "a search of cuts and their faces on the learned potential PET-MAD (16 atoms): 116 s on 16 vCPUs (AMD EPYC).", "r²SCAN relaxation of a slab, in VASP (16 atoms): 957 s on 16 vCPUs (AMD EPYC).", "r²SCAN relaxation of a slab, from a shake, in VASP (16 atoms): 682 s on 16 vCPUs (AMD EPYC).", "a search of faces in a wider cell on the learned potential PET-MAD (64 atoms): 796 s on 16 vCPUs (AMD EPYC).", "r²SCAN relaxation of a slab, in VASP, 3 runs (64 atoms): 1,325 to 5,968 s each on 32 vCPUs (AMD EPYC).", "r²SCAN relaxation of a slab, from a shake, in VASP, 2 runs (64 atoms): 5,684 to 9,282 s each on 32 vCPUs (AMD EPYC, Intel Xeon).", "a search of a guest's sites on the learned potential PET-MAD (64 atoms): 297 s on 16 vCPUs (AMD EPYC).", "r²SCAN single point of the closed cell, in VASP, 5 runs (64 atoms): 371 to 2,201 s each on 32 vCPUs (AMD EPYC, Intel Xeon).", "r²SCAN single point of a slab, in VASP, 6 runs (64 atoms): 1,349 to 7,819 s each on 32 vCPUs (AMD EPYC, Intel Xeon).", "r²SCAN single point of a partly opened cut, in VASP, 12 runs (64 atoms): 931 to 6,123 s each on 32 vCPUs (AMD EPYC, Intel Xeon).", "PBEsol relaxation of the crystal, in VASP (4 atoms): 34 s on 16 vCPUs (AMD EPYC).", "PBEsol single point of the closed cell, in VASP, 2 runs (64 atoms): 457 to 658 s each on 32 vCPUs (AMD EPYC, Intel Xeon).", "PBEsol single point of a slab, in VASP, 5 runs (64 atoms): 1,044 to 2,869 s each on 32 vCPUs (AMD EPYC).", "PBEsol single point of a partly opened cut, in VASP, 3 runs (64 atoms): 614 to 2,022 s each on 32 vCPUs (AMD EPYC, Intel Xeon).", "r²SCAN+rVV10 single point of the closed cell, in VASP, 2 runs (64 atoms): 1,183 to 2,425 s each on 32 vCPUs (AMD EPYC).", "r²SCAN+rVV10 single point of a slab, in VASP, 4 runs (64 atoms): 1,398 to 4,138 s each on 32 vCPUs (AMD EPYC, Intel Xeon).", "r²SCAN+rVV10 single point of a partly opened cut, in VASP, 2 runs (64 atoms): 1,674 to 6,229 s each on 32 vCPUs (Intel Xeon).", "HSE06 single point of the closed cell, in VASP, 3 runs (64 atoms): 3,722 to 13,742 s each on 32 vCPUs (AMD EPYC, Intel Xeon).", "HSE06 single point of a slab, in VASP, 2 runs (64 atoms): 10,898 to 14,413 s each on 32 vCPUs (AMD EPYC, Intel Xeon).", "r²SCAN relaxation of the crystal with its guest, in VASP (64 atoms): 3,264 s on 32 vCPUs (AMD EPYC).", "r²SCAN trial of moments, in VASP (64 atoms): 1,921 s on 32 vCPUs (AMD EPYC).", "r²SCAN relaxation of the crystal with its guest, from a shake, in VASP (64 atoms): 5,233 s on 32 vCPUs (AMD EPYC)."]}